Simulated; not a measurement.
{"film": "amorphous In–Ga–Zn oxide (In:Ga:Zn = 1:3:6)", "defect": "an oxygen vacancy", "series": "Oxygen vacancies in amorphous In–Ga–Zn oxide (In:Ga:Zn = 1:3:6), from site to site", "method": "Plane-wave PAW DFT in our DFT code, at the one k-point (¼, ¼, ¼) and at the film's own fixed lattice. r²SCAN found the structures, with the middle of a smooth cutoff at 330 eV in the searches and then at 540 eV. HSE06, DD-PBE0 and HISS are single points at those structures, at 510 eV. DD-PBE0 has 1/ε∞ = 0.288 of exact exchange, by the film's calculated ε∞, and HISS is a double range-separated hybrid. An even number of electrons was relaxed without spin, and then tested for a lower magnetic state in r²SCAN, but in the hybrids only at saddles with a narrow gap. \"HSE06, relaxed\" is no single point, but has each structure converged again in HSE06. At each charge DFT relaxed starting structures about the site, and for a full shell that stayed there a learned potential proposed more. The lowest form at the site was taken, which needn't be the lowest in the cell. Where hops were searched, it then settled, step by step, into any lower minimum that it reaches with its electrons kept, either over less than 0.2 eV or, if that minimum is no hop away, by a way no higher than its lowest hop. Values are for the settled form unless they say otherwise. A vacancy lies at that O site of the perfect film which is left over when all O are matched to those by the least movement, so it can move while trapped electrons stay on some of the same metals. An ionised one often settles at another site, and its main level then includes that move. Annealing, which wasn't done, would let an ionised one find lower sites and the glass close up further about it, and so raise its levels. A hop moves an O or H by over 1.5 Å to another site, or changes what an H is bonded to. It keeps any trapped electrons at every minimum and saddle on its way, and in r²SCAN has a barrier back of at least 0.15 eV. Its barrier is r²SCAN's highest saddle over the start, with no zero-point energy or correction for images. Where it has several, those within 0.1 eV of that one were tested too, and some lower ones, as where its prefactor is large. Its rate adds the waiting time over any of them that lengthens the wait by a quarter or more in some method. An untested one may still be the slowest. A rate is along that one way, and counts no time in any minimum but the start. A hop's end may fall further. A single hop may be undone, so these aren't the activation energies of diffusion. Climbing-image nudged elastic bands (NEBs) ran towards the likeliest neighbouring minima. A saddle was sought at each hump, and any that converged was relaxed down both sides, until saddles, or NEBs with no hump, joined the two ends, or a few rounds had run. The lowest hops found are given, with each sort of end in turn. Rates are from harmonic transition-state theory with quantum modes and no thermal expansion, times Skodje and Truhlar's tunnelling factor for a parabolic barrier. A prefactor is one saddle's rate divided by exp(−barrier/kT), so it includes the zero-point energy, which the barrier leaves out. Every method's rate has r²SCAN's prefactor, in which any other mode within 15 cm⁻¹ of zero counts as 15. The modes are the whole cell's, at the lower cutoff. Structures and charges are r²SCAN's. In, Ga and Zn count as bonded to O within 2.65, 2.35 and 2.5 Å, and to H within 2.45, 2.2 and 2.25. A bond to O is broken or made if it passes that by 0.15 Å on both sides. Coordinates are in Å from the O, the vacant site, the H or the middle of two H.", "film's_making": "The film is modelled by 8 cubic, periodic and stoichiometric cells of 154 atoms, with no surface and no hydrogen of their own. A learned potential cooled each from a melt, at 10 K/ps from 1,900 to 700 K, at no pressure. r²SCAN relaxed the cells to zero pressure, though a cube keeps a shear stress of about 1 GPa, and aged them: it put a vacancy (neutral, and +2) or a proton at each O, or a hydride beside each metal atom, relaxed, undid that and relaxed again, and kept any form that was over 0.04 eV lower with no O–O or metal–metal bond. A wider search can still find lower ones. A sputtered or ALD film isn't made so, and its structure may differ.", "known_errors": "At 34 sites r²SCAN's search was repeated with twice the effort and another seed. Of their 50 lowest barriers, 37 stayed within 0.05 eV. The rest moved by a median of 24%, and three several-fold, mostly as the defect began in another form. At the full cutoff and with opposite finite differences, 12 hops' r²SCAN prefactors moved by 0.08 of a decade (root mean square; 20%), but the harmonic approximation itself wasn't tested. Converged again in cells eight times as large, in r²SCAN at the lower cutoff, 61 barriers moved by 0.10 eV (root mean square; 12% of their mean), and most where the defect rearranges the film widely. Nine more had saddles whose filled level lay over r²SCAN's conduction edge or within 0.3 eV of it, and at least four of those ionised. Even with their electrons kept at the defect, the nine fell by 25% on average (17% in HSE06 at those structures), and two by over 75%. At the same structures, 31 r²SCAN barriers differed in VASP by 0.05 eV (root mean square; 6%). Against the RPA at the same structures, 36 barriers of defects with H were on average 12% lower in r²SCAN, and 7 to 8% in HSE06 and DD-PBE0, while HISS's scattered by 12%. For 24 of bare vacancies, the root mean square difference was 5% in HSE06 and DD-PBE0, 10% in r²SCAN and 14% in HISS. ", "lab_check": "We found no measured barrier or rate that is known to be this defect's, so these values are unchecked. Models of films' anneals and transistors' drift that were built on like calculations have missed their tests against measurements.", "cell": {"atoms": "In7 Ga21 Zn42 O84", "side_Å": 12.53, "film's_density_g/cm³": 5.44}, "site": "cell 3, site 112 (GaZn3), an O that was chosen at random, apart from its cell's others", "charges": [{"charge": "+2", "start": {"vacant_O_site_in_the_perfect_film": {"its_metals_(and_how_many_O_each_has)": "Ga at 1.93 Å (4 O), Zn at 1.96 Å (4 O), Zn at 1.99 Å (4 O), Zn at 2.05 Å (4 O)", "Bader_charge_e": -1.31, "electron's_potential_energy_over_the_mean_at_O_eV": -0.09}}, "search": "11 relaxations at neighbouring places, 29 NEBs and 28 saddles", "hops": [{"hop": "the vacancy moves", "saddles_on_the_way": 3, "at_the_highest": "a rearrangement on the way", "film's_change": {"furthest_move": "O by 2.53 Å", "move_over_0.5_Å": "12 O, 12 Zn, 1 In and 1 Ga", "bonds_broken": "1 In–O and 9 Zn–O", "bonds_made": "12 Zn–O"}, "saddle": {"its_unstable_mode_moves_most": "O", "moving_O's_metals": "Zn at 1.82 Å (3 O), Ga at 1.86 Å (4 O), Zn at 1.98 Å (4 O)", "atoms_within_3.5_Å_of_the_moving_O_xyz": "O 0.00 0.00 0.00; Zn 0.92 -1.14 1.07; Ga -0.86 -0.66 -1.51; Zn -0.32 1.67 1.03; O -0.58 0.87 -2.55; O -2.61 -0.73 -0.91; O -1.66 0.88 2.23; Zn -2.84 -0.05 1.04; Zn 1.40 1.03 -2.50; O -0.21 -2.35 -1.99; O 1.11 -0.66 2.92; O -1.06 3.07 -0.07; O 1.91 -2.63 0.59; O 1.08 2.29 2.16; Zn -1.68 2.30 -1.73; O 2.82 -0.14 -1.99", "imaginary_wavenumber_cm⁻¹": 41}, "end": {"metals_about_the_emptied_site": "InZn3"}, "end_over_the_start_eV": {"r²SCAN": 0.13, "HSE06": 0.01, "DD-PBE0": -0.05, "HISS": -0.19, "HSE06, relaxed": 0.01}, "barrier_eV": {"r²SCAN": 0.84, "HSE06": 0.79, "DD-PBE0": 0.75, "HISS": 0.66, "HSE06, relaxed": 0.79}, "barrier's_range_across_methods": {"eV": 0.18, "percent_of_their_mean": 23}, "repeats": [{"method": "Exact exchange with RPA correlation in our DFT code, on r²SCAN's orbitals, with a screening cutoff of 200 eV and at the same k-point and structures. The program warns of so coarse a mesh, but in one InGaZnO₄ cell a 2×2×2 one moved a level and two barriers by under 0.01 eV (about 1% of a barrier).", "barrier_eV": 0.76}], "zero-point_change_eV": 0.04, "other_saddles_that_slow_it": [{"over_r²SCAN's_highest_eV": {"r²SCAN": -0.07, "HSE06": -0.08, "DD-PBE0": -0.09, "HISS": -0.12}, "imaginary_wavenumber_cm⁻¹": 81, "zero-point_change_eV": 0.04, "prefactor_THz": {"100 °C": 0.44, "250 °C": 0.59, "400 °C": 0.66}}], "rates": {"100 °C": {"prefactor_THz": 0.8, "log10_of_the_rate_per_second": {"r²SCAN": 0.5, "HSE06": 1.2, "DD-PBE0": 1.8, "HISS": 3.0, "HSE06, relaxed": 1.2}, "range_in_decades": 2.4}, "250 °C": {"prefactor_THz": 1.0, "log10_of_the_rate_per_second": {"r²SCAN": 3.8, "HSE06": 4.3, "DD-PBE0": 4.7, "HISS": 5.6, "HSE06, relaxed": 4.3}, "range_in_decades": 1.8}, "400 °C": {"prefactor_THz": 1.1, "log10_of_the_rate_per_second": {"r²SCAN": 5.6, "HSE06": 6.0, "DD-PBE0": 6.3, "HISS": 7.0, "HSE06, relaxed": 6.0}, "range_in_decades": 1.4}}, "notes": ["Its rates count the other saddle given too, while the barrier and the prefactor beside them are those of r²SCAN's highest alone. A height over it is from single points at both saddles, as the search left them, with spin tested only at a narrow gap. Relaxed HSE06 takes HSE06's."]}, {"hop": "the vacancy moves", "saddles_on_the_way": 3, "at_the_highest": "a rearrangement on the way", "film's_change": {"furthest_move": "O by 2.18 Å", "move_over_0.5_Å": "13 O, 1 In and 9 Zn", "bonds_broken": "1 In–O, 1 Ga–O and 8 Zn–O", "bonds_made": "1 In–O and 11 Zn–O"}, "saddle": {"its_unstable_mode_moves_most": "O", "moving_O's_metals": "Zn at 1.91 Å (3 O), Zn at 1.94 Å (4 O), Zn at 2.10 Å (4 O), Zn at 2.26 Å (4 O)", "atoms_within_3.5_Å_of_the_moving_O_xyz": "O 0.00 0.00 0.00; Zn 0.78 -1.62 0.64; Zn -0.14 -0.20 -1.92; Zn -0.44 1.74 1.09; Zn -2.23 0.07 0.31; O -1.93 1.97 -0.18; Ga 2.59 1.06 0.08; O -1.76 0.56 2.12; O -0.55 -2.42 1.79; O 1.24 -1.53 -2.44; O 2.76 -0.22 1.53; O 1.78 2.49 -0.88; Zn -1.04 -0.88 3.13; O 0.15 1.18 -3.20; O -2.14 -0.48 -2.62", "imaginary_wavenumber_cm⁻¹": 109}, "end": {"metals_about_the_emptied_site": "GaZn3"}, "end_over_the_start_eV": {"r²SCAN": 0.96, "HSE06": 0.91, "DD-PBE0": 0.88, "HISS": 0.82}, "barrier_eV": {"r²SCAN": 1.13, "HSE06": 1.06, "DD-PBE0": 1.01, "HISS": 0.89, "HSE06, relaxed": 1.06}, "barrier's_range_across_methods": {"eV": 0.24, "percent_of_their_mean": 23}, "zero-point_change_eV": 0.04, "rates": {"100 °C": {"prefactor_THz": 0.26, "log10_of_the_rate_per_second": {"r²SCAN": -3.8, "HSE06": -2.9, "DD-PBE0": -2.2, "HISS": -0.6, "HSE06, relaxed": -2.9}, "range_in_decades": 3.2}, "250 °C": {"prefactor_THz": 0.33, "log10_of_the_rate_per_second": {"r²SCAN": 0.7, "HSE06": 1.3, "DD-PBE0": 1.8, "HISS": 2.9, "HSE06, relaxed": 1.3}, "range_in_decades": 2.3}, "400 °C": {"prefactor_THz": 0.37, "log10_of_the_rate_per_second": {"r²SCAN": 3.1, "HSE06": 3.6, "DD-PBE0": 4.0, "HISS": 4.9, "HSE06, relaxed": 3.7}, "range_in_decades": 1.8}}, "notes": ["At the end, relaxing in HSE06 led to another structure, with a move of 0.7 Å, so that has no value."]}, {"hop": "the vacancy moves", "saddles_on_the_way": 2, "film's_change": {"furthest_move": "O by 1.89 Å", "move_over_0.5_Å": "6 O and 7 Zn", "bonds_broken": "1 In–O and 5 Zn–O", "bonds_made": "8 Zn–O"}, "saddle": {"its_unstable_mode_moves_most": "O", "moving_O's_metals": "Zn at 1.82 Å (3 O), Zn at 1.86 Å (3 O), Zn at 2.01 Å (4 O)", "atoms_within_3.5_Å_of_the_moving_O_xyz": "O 0.00 0.00 0.00; Zn 1.07 -0.63 1.33; Zn -1.80 0.32 0.34; Zn 0.17 -0.27 -1.99; O 2.33 0.94 -1.42; Zn -0.85 -2.79 0.53; O -0.17 -2.06 2.15; O -1.73 -0.70 -2.32; O -2.38 1.73 -0.75; Zn 0.46 2.84 1.25; O 0.07 1.54 -2.92; O -2.82 -0.45 1.72; O 2.82 -1.78 -0.11; O 1.54 -1.50 -2.67; Ga 2.93 -0.75 -1.75", "imaginary_wavenumber_cm⁻¹": 107}, "end": {"metals_about_the_emptied_site": "Zn3"}, "end_over_the_start_eV": {"r²SCAN": 0.97, "HSE06": 0.97, "DD-PBE0": 0.92, "HISS": 0.84, "HSE06, relaxed": 0.97}, "barrier_eV": {"r²SCAN": 1.22, "HSE06": 1.23, "DD-PBE0": 1.19, "HISS": 1.11, "HSE06, relaxed": 1.23}, "barrier's_range_across_methods": {"eV": 0.11, "percent_of_their_mean": 9}, "zero-point_change_eV": 0.03, "rates": {"100 °C": {"prefactor_THz": 0.092, "log10_of_the_rate_per_second": {"r²SCAN": -5.6, "HSE06": -5.6, "DD-PBE0": -5.0, "HISS": -4.1, "HSE06, relaxed": -5.6}, "range_in_decades": 1.5}, "250 °C": {"prefactor_THz": 0.11, "log10_of_the_rate_per_second": {"r²SCAN": -0.7, "HSE06": -0.8, "DD-PBE0": -0.4, "HISS": 0.3, "HSE06, relaxed": -0.8}, "range_in_decades": 1.1}, "400 °C": {"prefactor_THz": 0.12, "log10_of_the_rate_per_second": {"r²SCAN": 1.9, "HSE06": 1.9, "DD-PBE0": 2.2, "HISS": 2.7, "HSE06, relaxed": 1.9}, "range_in_decades": 0.8}}}]}, {"charge": "0", "start": {"vacant_O_site_in_the_perfect_film": {"its_metals_(and_how_many_O_each_has)": "Ga at 1.93 Å (4 O), Zn at 1.96 Å (4 O), Zn at 1.99 Å (4 O), Zn at 2.05 Å (4 O)", "Bader_charge_e": -1.31, "electron's_potential_energy_over_the_mean_at_O_eV": -0.09}, "trapped_electrons": {"of_the_highest_filled_level": "Zn with 3 O has 15% (and gains 0.44 e), Zn with 3 O has 15% (and gains 0.43 e), Zn with 3 O has 12% (and gains 0.34 e)", "closest_of_those_metals": "Zn–Zn at 2.54 Å, against 3.12 in the perfect film"}}, "search": "12 relaxations at neighbouring places, 15 NEBs and 17 saddles", "ionising": "It can give electrons to the conduction band. In r²SCAN the lowest such way found has its top 0.51 eV over the start. That is only an upper bound, and has no rate, since the band lies well over its true edge at this k-point. That way is lower than any hop that was found at this charge, so in r²SCAN it would probably ionise first.", "hops": [{"hop": "the vacancy moves", "saddles_on_the_way": 1, "film's_change": {"furthest_move": "O by 2.64 Å", "move_over_0.5_Å": "1 O and 2 Zn", "bonds_broken": "2 Zn–O", "bonds_made": "5 Zn–O"}, "saddle": {"its_unstable_mode_moves_most": "O", "moving_O's_metals": "Zn at 1.86 Å (3 O), Zn at 1.86 Å (3 O), Zn at 1.99 Å (4 O), Zn at 2.40 Å (4 O)", "atoms_within_3.5_Å_of_the_moving_O_xyz": "O 0.00 0.00 0.00; Zn 1.03 -0.51 1.47; Zn -1.76 0.49 0.39; Zn 0.15 -0.10 -1.98; Zn -0.85 -2.24 0.06; O -0.21 -1.91 2.10; O 2.42 1.11 -1.23; O -2.37 1.86 -0.73; O 2.81 -1.62 0.07; O 0.18 1.81 -2.72; O 1.59 -1.32 -2.56; O -2.94 -0.12 1.66; Ga 2.95 -0.60 -1.57; O -1.63 -0.26 -3.04; Zn 0.44 3.10 1.49", "imaginary_wavenumber_cm⁻¹": 101}, "end": {"trapped_electrons": {"of_the_highest_filled_level": "Zn with 2 O has 20% (and gains 0.60 e), Zn with 3 O has 12% (and gains 0.31 e), Zn with 3 O has 12% (and gains 0.27 e)", "closest_of_those_metals": "Zn–Zn at 2.46 Å, against 3.10 in the perfect film"}, "metals_about_the_emptied_site": "Zn3"}, "end_over_the_start_eV": {"r²SCAN": -0.5, "HSE06": -0.54, "DD-PBE0": -0.57, "HISS": -0.64, "HSE06, relaxed": -0.54}, "barrier_eV": {"r²SCAN": 1.34, "HSE06": 1.42, "DD-PBE0": 1.42, "HISS": 1.47}, "barrier's_range_across_methods": {"eV": 0.13, "percent_of_their_mean": 9}, "repeats": [{"method": "Exact exchange with RPA correlation in our DFT code, on r²SCAN's orbitals, with a screening cutoff of 200 eV and at the same k-point and structures. The program warns of so coarse a mesh, but in one InGaZnO₄ cell a 2×2×2 one moved a level and two barriers by under 0.01 eV (about 1% of a barrier).", "barrier_eV": 1.43}], "zero-point_change_eV": 0.0, "rates": {"100 °C": {"prefactor_THz": 4.0, "log10_of_the_rate_per_second": {"HSE06": -6.6, "DD-PBE0": -6.6, "HISS": -7.2}, "range_in_decades": 0.6}, "250 °C": {"prefactor_THz": 4.3, "log10_of_the_rate_per_second": {"HSE06": -1.0, "DD-PBE0": -1.1, "HISS": -1.5}, "range_in_decades": 0.4}, "400 °C": {"prefactor_THz": 4.5, "log10_of_the_rate_per_second": {"HSE06": 2.0, "DD-PBE0": 2.0, "HISS": 1.7}, "range_in_decades": 0.3}}, "notes": ["At the saddle, in r²SCAN, the highest filled level lies over the conduction edge or within 0.3 eV of it, so in a larger cell the band may take its electrons.", "At the saddle, a run in relaxed HSE06 failed."]}]}], "note_on_the_runs": "A run of rough relaxations has up to four, with the time of all and the steps of the longest.", "run_times": ["rough r²SCAN relaxations of a search, in our DFT code, 6 runs (153 atoms): 247 to 475 s each on 8 vCPUs (AMD EPYC).", "rough r²SCAN bands, with their saddles and descents, in our DFT code, 44 runs (153 atoms): 101 to 1,581 s each on 8 vCPUs (AMD EPYC, Intel Xeon).", "r²SCAN saddle search and single point, in our DFT code, 5 runs (153 atoms): 243 to 438 s each on 8 vCPUs (AMD EPYC).", "single points in HSE06, DD-PBE0, HISS, with the search for lower states, in our DFT code, 8 runs (153 atoms): 35 to 80 s each on one H200.", "HSE06 saddle search and single point, in our DFT code, 3 runs (153 atoms): 21 to 25 s each on one H200.", "r²SCAN relaxation and single point, in our DFT code, 4 runs (153 atoms): 210 to 323 s each on 8 vCPUs (AMD EPYC, Intel Xeon).", "HSE06 relaxation and single point, in our DFT code, 4 runs (153 atoms): 18 to 31 s each on one H200.", "the whole cell's rough r²SCAN force constants, by finite differences, in our DFT code, 6 runs (153 atoms): 129 to 167 s each on one H200.", "single point with r²SCAN, then the RPA, in our DFT code, 3 runs (153 atoms): 70 to 71 s each on one H200.", "single point with r²SCAN, then the RPA, in our DFT code (153 atoms): 76 s on one H100.", "the whole cell's rough r²SCAN force constants, by finite differences, in our DFT code (153 atoms): 158 s on one H100.", "single points in r²SCAN, HSE06, DD-PBE0, HISS, with the search for lower states, in our DFT code, 2 runs (153 atoms): 43 to 45 s each on one H100."]}